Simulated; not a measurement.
{"series": "Adsorption of C4F8 on NHx-ended nitrides", "what_changes": "the nitride", "about": "These values are gathered from the members' own records, and the series may have further members that aren't given here. A pair of members is compared in the methods that have both. The methods disagree on it if two put it in opposite orders, each by more than any stated margin, and it's otherwise too close to tell if one is within that margin. Signs are counted likewise. A percentage is null where the mean size is within the margin. Agreement between methods doesn't show that they're right.", "quantities": [{"quantity": "adsorption energy, in eV", "methods_and_checks": ["Plane-wave PAW DFT, with one adsorbate in a periodic slab's cell. A learned potential proposed the poses, r²SCAN+rVV10 relaxed the best, and the other functionals took its lowest structure, which they relaxed again on metals and left as it was elsewhere, so another form may be lower in them. Each value is for the lowest structure found in which the adsorbate stays whole, counted from the clean slab and the free adsorbate, and is negative for binding. A member that reacted in every start, or in effect in its lowest structure, is missing. Reactions weren't searched for and no barrier was calculated, so a member with no remark on a lower product may be only metastable too. Members can also differ in their cell, as each one's coverage shows, and unlike surfaces in their slab's thickness and in how fully they're ended."], "members": [{"member": "AlN(0001), with NH₂ on three in four of the top Al atoms and NH₃ on the rest", "note": "1.0 per nm²; no bond to the surface; its class is unchecked against measurements", "r²SCAN+rVV10": -0.4, "rev-vdW-DF2": -0.27, "RPBE-D3": -0.26, "HSE06-D3": -0.25, "ωB97M-V": -0.42}, {"member": "β-Si₃N₄(0001) with 6.0 NH₂ and 6.0 NH per nm²", "note": "0.7 per nm²; no bond to the surface; its class is unchecked against measurements", "r²SCAN+rVV10": -0.39, "rev-vdW-DF2": -0.18, "RPBE-D3": -0.12, "HSE06-D3": -0.19, "ωB97M-V": -0.4}, {"member": "TiN(111), with a full layer of NH in the places of the next N", "note": "1.1 per nm²; no bond to the surface; its class is unchecked against measurements", "r²SCAN+rVV10": -0.36, "rev-vdW-DF2": -0.28, "vdW-DF2": -0.35}, {"member": "GaN(0001), with NH₂ on three in four of the top Ga atoms and NH₃ on the rest", "note": "1.0 per nm²; no bond to the surface; its class is unchecked against measurements", "r²SCAN+rVV10": -0.4, "rev-vdW-DF2": -0.26, "RPBE-D3": -0.22, "HSE06-D3": -0.26, "ωB97M-V": -0.39}, {"member": "θ-TaN(0001), with a full layer of NH in the places of the next N", "note": "1.1 per nm²; no bond to the surface; its class is unchecked against measurements", "r²SCAN+rVV10": -0.38, "rev-vdW-DF2": -0.28, "vdW-DF2": -0.34}], "agreement": {"margin": 0.05, "all methods": {"on_each_member's_sign": {"agree": 5, "disagree": 0}, "on_each_pair's_order": {"agree": 0, "disagree": 0, "too_close_to_tell": 10}}, "rev-vdW-DF2 against r²SCAN+rVV10": {"on_each_member's_sign": {"agree": 5, "disagree": 0}, "on_each_pair's_order": {"agree": 0, "disagree": 0, "too_close_to_tell": 10}, "mean_difference": 0.132, "mean_absolute_difference_as_percent_of_the_mean_size": 34.2, "mean_absolute_difference_in_changes_between_members_as_percent_of_their_mean_size": null}, "RPBE-D3 against r²SCAN+rVV10": {"on_each_member's_sign": {"agree": 3, "disagree": 0}, "on_each_pair's_order": {"agree": 0, "disagree": 0, "too_close_to_tell": 3}, "mean_difference": 0.197, "mean_absolute_difference_as_percent_of_the_mean_size": 49.6, "mean_absolute_difference_in_changes_between_members_as_percent_of_their_mean_size": null}, "HSE06-D3 against r²SCAN+rVV10": {"on_each_member's_sign": {"agree": 3, "disagree": 0}, "on_each_pair's_order": {"agree": 0, "disagree": 0, "too_close_to_tell": 3}, "mean_difference": 0.163, "mean_absolute_difference_as_percent_of_the_mean_size": 41.2, "mean_absolute_difference_in_changes_between_members_as_percent_of_their_mean_size": null}, "ωB97M-V against r²SCAN+rVV10": {"on_each_member's_sign": {"agree": 3, "disagree": 0}, "on_each_pair's_order": {"agree": 0, "disagree": 0, "too_close_to_tell": 3}, "mean_difference": -0.00667, "mean_absolute_difference_as_percent_of_the_mean_size": 3.4, "mean_absolute_difference_in_changes_between_members_as_percent_of_their_mean_size": null}, "vdW-DF2 against r²SCAN+rVV10": {"on_each_member's_sign": {"agree": 2, "disagree": 0}, "on_each_pair's_order": {"agree": 0, "disagree": 0, "too_close_to_tell": 1}, "mean_difference": 0.025, "mean_absolute_difference_as_percent_of_the_mean_size": 6.8, "mean_absolute_difference_in_changes_between_members_as_percent_of_their_mean_size": null}}}]}